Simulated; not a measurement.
{"series": "Ordered monolayers: R–SO₃H → RSO₃* + ½ H₂; bare Ir(111); 3.93 molecules per nm²", "what_changes": "the tail", "about": "These values are gathered from the members' own records, and the series may have further members that aren't given here. A pair of members is compared in the methods that have both. The methods disagree on it if two put it in opposite orders, each by more than any stated margin, and it's otherwise too close to tell if one is within that margin. Signs are counted likewise. A percentage is null where the mean size is within the margin. Agreement between methods doesn't show that they're right.", "quantities": [{"quantity": "the energy of the equation, per molecule, in eV"}, {"quantity": "the change of work function, in eV", "methods_and_checks": ["Plane-wave PAW DFT in VASP 6.6.1, at 0 K with no vibrations. rev-vdW-DF2 relaxed the structures, and r²SCAN+rVV10, optB88-vdW and BEEF-vdW are single points on those. These calculations missed our marks against measured monolayers, as their changes of work function are off by 69 to 87%, mostly too negative, and their energies are unchecked. A second, harder search of 55 random layers found a packing over 0.1 eV lower for 3 of them, by up to 0.3 eV (16%). It moved their changes of work function, which depend strongly on the packing, by about 0.14 eV (12%) on average, and by up to 1.6 eV."], "members": [{"member": "R = butyl", "rev-vdW-DF2": -0.53, "r²SCAN+rVV10": -0.46, "optB88-vdW": -0.47, "BEEF-vdW": -0.35}, {"member": "R = phenyl", "rev-vdW-DF2": -3.19, "r²SCAN+rVV10": -3.24, "optB88-vdW": -3.15, "BEEF-vdW": -2.99}, {"member": "R = octyl", "rev-vdW-DF2": -0.39, "r²SCAN+rVV10": -0.32, "optB88-vdW": -0.33, "BEEF-vdW": -0.21}, {"member": "R = dodecyl", "rev-vdW-DF2": -0.44, "r²SCAN+rVV10": -0.37, "optB88-vdW": -0.38, "BEEF-vdW": -0.26}, {"member": "R = octadecyl", "rev-vdW-DF2": -0.46, "r²SCAN+rVV10": -0.39, "optB88-vdW": -0.4, "BEEF-vdW": -0.28}], "agreement": {"margin": 0.3, "all methods": {"on_each_member's_sign": {"agree": 2, "disagree": 0, "too_close_to_tell": 3}, "on_each_pair's_order": {"agree": 4, "disagree": 0, "too_close_to_tell": 6}}, "r²SCAN+rVV10 against rev-vdW-DF2": {"on_each_member's_sign": {"agree": 5, "disagree": 0}, "on_each_pair's_order": {"agree": 4, "disagree": 0, "too_close_to_tell": 6}, "mean_difference": 0.046, "mean_absolute_difference_as_percent_of_the_mean_size": 6.6, "mean_absolute_difference_in_changes_between_members_as_percent_of_their_mean_size": 4.2}, "optB88-vdW against rev-vdW-DF2": {"on_each_member's_sign": {"agree": 5, "disagree": 0}, "on_each_pair's_order": {"agree": 4, "disagree": 0, "too_close_to_tell": 6}, "mean_difference": 0.056, "mean_absolute_difference_as_percent_of_the_mean_size": 5.6, "mean_absolute_difference_in_changes_between_members_as_percent_of_their_mean_size": 0.7}, "BEEF-vdW against rev-vdW-DF2": {"on_each_member's_sign": {"agree": 2, "disagree": 0, "too_close_to_tell": 3}, "on_each_pair's_order": {"agree": 4, "disagree": 0, "too_close_to_tell": 6}, "mean_difference": 0.184, "mean_absolute_difference_as_percent_of_the_mean_size": 18.4, "mean_absolute_difference_in_changes_between_members_as_percent_of_their_mean_size": 0.7}}}]}